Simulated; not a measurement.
{"subject": "Diffusion of Rh's own atoms along the coincidence interface of Rh(111) with β-Si3N4(0001)", "series": ["Solutes and the host's own atoms diffusing along the coincidence interface of Rh(111) with β-Si3N4(0001), in which the moving element changes", "Diffusion of the host's own atoms along interfaces of Rh (fcc), in which the liner or cap changes"], "method": "Plane-wave PAW r²SCAN, at a cutoff of 510 eV, with no spin–orbit coupling, zero-point energy, tunnelling or entropy. The periodic cell has 293 sites and one defect, 13.4 Å from its images. Its size is fixed, as are the atoms at its second interface, 10.7 Å away through the Rh and 12.0 Å on the other side. The perfect crystal's cell has 108 sites, and meshes that are about as dense. A learned potential proposed the defect's forms and the hops between them, some of several atoms at once, from 4.4 Å into the Rh, where heights are negative, to 1.0 Å beyond the interface. An optimiser of ours then relaxed on r²SCAN's forces the forms that might be lowest, and the forms and saddles of the lowest routes, aiming at 0.03 eV/Å, on 2 k-points and with a Gaussian smearing of 0.25 eV. Those runs had no spin. Each relaxed hop was traced from end to end, in steps that move no atom by more than about 1 Å, so a short one may have no points but its ends and its top. No frequencies were calculated. Each energy is a single point on 19 k-points, with a search for lower electronic states, extrapolated from a smearing of 0.15 eV. There the program solves a few k-points and interpolates to the rest, and the search's trials take a coarser mesh. The other methods are such single points on r²SCAN's deciding structures, on 19 k-points, scaled to their own volume of Rh: PBEsol (480 eV, lengths × 0.9943) and RPBE (480 eV, lengths × 1.0142). Lengths, charges and moments are r²SCAN's. A route is a chain of hops that carries the defect on without end, at least partly along the named direction, and its migration barrier is its highest point over that defect's lowest form. An activation energy adds the cost of forming that defect, with the host's atoms taken from or given to the perfect crystal.", "known_errors": "In random cases without a gap, a second search, twice as hard and on another potential, changed the easiest direction's value by 0.03 eV on average (2% of the mean value), and by over 0.1 eV in 4 of 32, and the other direction's by 0.02 eV on average (1% of the mean value), and by over 0.1 eV in 3 of 32. In tests, mostly of metals' grain boundaries, a new search in a cell of about twice the area changed the easiest direction's value by 0.15 eV on average (8% of the mean value), and by over 0.1 eV in 7 of 12, and the other direction's by 0.13 eV on average (6% of the mean value), and by over 0.1 eV in 3 of 11. One ordered boundary or interface at 0 K isn't a real one, which is more disordered and has many routes.", "lab_check": "This sort missed its lab check, of activation energies along wires' interfaces. Differences between liners or caps were off by 0.39 eV, or 128% of their measured size. Real liners and caps are often amorphous, and ours are crystals.", "clean_interface": {"method": "r²SCAN", "surface_cells_of_wire_and_partner": [25, 3], "angle_between_their_shortest_lattice_vectors_deg": 30.0, "wire_strain_percent": 0, "partner_principal_strains_percent": [2.0, 2.0], "wire_thickness_A": 10.7, "partner_thickness_A": 12.0, "wire_atoms_in_a_full_layer": 25, "wire_atoms_added_at_the_interface": 0, "wires_outer_layers": [{"atoms": 25, "spacing_from_the_partners_first_layer_A": 1.95}], "pairs_across_the_interface": {"Rh-N": {"shortest_A": 2.08, "within_2.56_A": {"pairs_per_nm2": 11.5, "mean_A": 2.2}}, "Rh-Si": {"shortest_A": 2.26, "within_3.04_A": {"pairs_per_nm2": 19.2, "mean_A": 2.67}}}, "work_of_separation_J_m2": 2.5, "work_of_parting_one_layer_within_the_wire_J_m2": 3.88, "found_by": "learned potentials' searches over translations and the number of the wire's atoms, with the lowest forms relaxed in r²SCAN. The orientation and termination were chosen, and the interface was kept sharp."}, "in_the_perfect_crystal": [{"defect": "the Rh vacancy", "searched": {"PET-MAD": {"starts": 5, "forms": 1, "paths": 1}, "r²SCAN": {"forms": 1, "paths": 1}}, "forms": [{"form": "A", "emptiest_Rh_site_before_it_was_emptied": {"neighbours_A": {"Rh": [2.69, 2.69, 2.69, 2.69, 2.69, 2.69, 2.69, 2.69, 2.69, 2.69, 2.69, 2.69]}, "next_atom_beyond_those_A": 3.8, "Voronoi_volume_A3": 13.7}, "nearest_atom_to_that_site_now_A": 2.64, "over_the_lowest_form_eV": {"r²SCAN": 0.0}}], "formation_energy_eV": {"r²SCAN": 1.81, "PBEsol": 2.05, "RPBE": 1.7}, "main_hops": [{"hop": 1, "between_forms": ["A", "A"], "atoms_that_move_A": [["Rh", 2.6]], "Rh_at_the_top": {"neighbours_A": {"Rh": [2.46, 2.46, 2.46, 2.46, 2.9, 2.9, 2.9, 2.9]}, "next_atom_beyond_those_A": 3.53, "Voronoi_volume_A3": 17.2, "Bader_charge_e": 0.08}, "top_over_its_two_ends_eV": {"r²SCAN": [1.89, 1.89]}, "top_over_the_lowest_form_eV": {"r²SCAN": 1.89}}], "lowest_route_in_any_direction": {"hops_in_a_repeat": 1, "repeat_A": 2.69, "highest_hop": 1, "migration_barrier_eV": {"r²SCAN": 1.89, "PBEsol": 2.03, "RPBE": 1.74}}}, {"defect": "the Rh interstitial", "searched": {"PET-MAD": {"starts": 40, "forms": 3, "paths": 820}, "r²SCAN": {"forms": 3, "paths": 1, "further_tops_looked_at": 4}}, "forms": [{"form": "A", "Rh_atom_farthest_off_a_site": {"neighbours_A": {"Rh": [2.32, 2.32, 2.32, 2.32, 2.32, 2.32]}, "next_atom_beyond_those_A": 3.26, "Voronoi_volume_A3": 12.1, "from_the_nearest_Rh_site_A": 1.9, "Bader_charge_e": -0.0}, "host_atoms_well_off_their_sites": 1, "over_the_lowest_form_eV": {"r²SCAN": 0.0}}, {"form": "B", "Rh_atom_farthest_off_a_site": {"neighbours_A": {"Rh": [2.17, 2.36, 2.36, 2.37, 2.37, 2.73, 2.86, 2.87, 2.88, 2.88]}, "next_atom_beyond_those_A": 3.76, "Voronoi_volume_A3": 12.3, "from_the_nearest_Rh_site_A": 1.09, "Bader_charge_e": -0.01}, "host_atoms_well_off_their_sites": 2, "over_the_lowest_form_eV": {"r²SCAN": 0.24}}], "formation_energy_eV": {"r²SCAN": 6.5, "PBEsol": 7.09, "RPBE": 5.99}, "main_hops": [{"hop": 1, "between_forms": ["B", "A"], "atoms_that_move_A": [["Rh", 0.81]], "Rh_at_the_top": {"neighbours_A": {"Rh": [2.18, 2.33, 2.34, 2.34, 2.35, 2.58]}, "next_atom_beyond_those_A": 2.95, "Voronoi_volume_A3": 12.1, "Bader_charge_e": -0.0}, "top_over_its_two_ends_eV": {"r²SCAN": [0.02, 0.26]}, "top_over_the_lowest_form_eV": {"r²SCAN": 0.26}}], "lowest_route_in_any_direction": {"hops_in_a_repeat": 2, "repeat_A": 3.8, "highest_hop": 1, "migration_barrier_eV": {"r²SCAN": 0.26, "PBEsol": 0.18, "RPBE": 0.19}}}], "at_the_interface": [{"defect": "the Rh vacancy", "searched": {"PET-MAD": {"starts": 50, "forms": 20, "paths": 82}, "r²SCAN": {"forms": 8, "paths": 5, "further_tops_looked_at": 1}}, "forms": [{"form": "A", "emptiest_Rh_site_before_it_was_emptied": {"height_A": -1.06, "neighbours_A": {"N": [2.18], "Si": [2.34]}, "next_atom_beyond_those_A": 2.64, "Voronoi_volume_A3": 13.1}, "nearest_atom_to_that_site_now_A": 2.07, "over_the_lowest_form_eV": {"r²SCAN": 0.0}}, {"form": "B", "emptiest_Rh_site_before_it_was_emptied": {"height_A": -1.06, "neighbours_A": {"Rh": [2.55, 2.55, 2.55, 2.64, 2.64, 2.64, 2.74, 2.74, 2.74]}, "next_atom_beyond_those_A": 3.2, "Voronoi_volume_A3": 15.1}, "nearest_atom_to_that_site_now_A": 2.46, "over_the_lowest_form_eV": {"r²SCAN": 0.01}}, {"form": "C", "emptiest_Rh_site_before_it_was_emptied": {"height_A": -0.85, "neighbours_A": {"N": [2.32, 2.78], "Si": [2.41, 2.8], "Rh": [2.55, 2.63, 2.66, 2.68, 2.71, 2.77, 2.85, 2.88, 2.94]}, "next_atom_beyond_those_A": 3.52, "Voronoi_volume_A3": 13.5}, "nearest_atom_to_that_site_now_A": 2.36, "over_the_lowest_form_eV": {"r²SCAN": 0.11}}, {"form": "D", "emptiest_Rh_site_before_it_was_emptied": {"height_A": -1.03, "neighbours_A": {"Rh": [2.61, 2.64, 2.66, 2.66, 2.69, 2.69, 2.69, 2.71, 2.72], "Si": [2.94], "N": [3.04, 3.05]}, "next_atom_beyond_those_A": 3.53, "Voronoi_volume_A3": 15.2}, "nearest_atom_to_that_site_now_A": 2.56, "over_the_lowest_form_eV": {"r²SCAN": 0.16}}, {"form": "E", "emptiest_Rh_site_before_it_was_emptied": {"height_A": -1.0, "neighbours_A": {"N": [2.08], "Si": [2.4], "Rh": [2.61, 2.62, 2.64, 2.64, 2.66, 2.71, 2.72, 2.73, 2.85]}, "next_atom_beyond_those_A": 3.29, "Voronoi_volume_A3": 12.8}, "nearest_atom_to_that_site_now_A": 1.88, "over_the_lowest_form_eV": {"r²SCAN": 0.23}}, {"form": "F", "emptiest_Rh_site_before_it_was_emptied": {"height_A": -0.9, "neighbours_A": {"N": [2.47], "Si": [2.49], "Rh": [2.64, 2.64, 2.67, 2.71, 2.71, 2.73, 2.74, 2.78, 2.81]}, "next_atom_beyond_those_A": 3.33, "Voronoi_volume_A3": 15.0}, "nearest_atom_to_that_site_now_A": 2.47, "over_the_lowest_form_eV": {"r²SCAN": 0.27}}, {"form": "G", "emptiest_Rh_site_before_it_was_emptied": {"height_A": -3.26, "neighbours_A": {"Rh": [2.63, 2.64, 2.64, 2.64, 2.66, 2.66, 2.68, 2.69, 2.69, 2.72, 2.74, 2.94]}, "next_atom_beyond_those_A": 3.7, "Voronoi_volume_A3": 13.8}, "nearest_atom_to_that_site_now_A": 2.49, "over_the_lowest_form_eV": {"r²SCAN": 0.68}}, {"form": "H", "emptiest_Rh_site_before_it_was_emptied": {"height_A": -3.23, "neighbours_A": {"Rh": [2.57, 2.61, 2.61, 2.66, 2.68, 2.68, 2.69, 2.71, 2.74, 2.75, 2.77, 2.8]}, "next_atom_beyond_those_A": 3.76, "Voronoi_volume_A3": 13.7}, "nearest_atom_to_that_site_now_A": 2.4, "over_the_lowest_form_eV": {"r²SCAN": 0.79}}], "formation_energy_eV": {"r²SCAN": 0.74, "PBEsol": 0.74, "RPBE": 0.61}, "main_hops": [{"hop": 1, "between_forms": ["A", "C"], "atoms_that_move_A": [["Rh", 2.3]], "Rh_at_the_top": {"height_A": -1.14, "neighbours_A": {"N": [2.09], "Rh": [2.44, 2.5, 2.6, 2.75, 2.76], "Si": [2.62, 2.74, 2.85]}, "next_atom_beyond_those_A": 3.23, "Voronoi_volume_A3": 15.5, "Bader_charge_e": 0.12}, "top_over_its_two_ends_eV": {"r²SCAN": [1.02, 0.91]}, "top_over_the_lowest_form_eV": {"r²SCAN": 1.02}}, {"hop": 2, "between_forms": ["E", "D"], "atoms_that_move_A": [["Rh", 2.35]], "Rh_at_the_top": {"height_A": -0.98, "neighbours_A": {"N": [2.11], "Rh": [2.44, 2.56, 2.62, 2.69, 2.76]}, "next_atom_beyond_those_A": 3.04, "Voronoi_volume_A3": 17.0, "Bader_charge_e": 0.21}, "top_over_its_two_ends_eV": {"r²SCAN": [0.8, 0.86]}, "top_over_the_lowest_form_eV": {"r²SCAN": 1.03}}, {"hop": 3, "between_forms": ["E", "D"], "atoms_that_move_A": [["Rh", 2.3]], "Rh_at_the_top": {"height_A": -0.83, "neighbours_A": {"N": [1.96]}, "next_atom_beyond_those_A": 2.36, "Voronoi_volume_A3": 17.2, "Bader_charge_e": 0.28}, "top_over_its_two_ends_eV": {"r²SCAN": [0.93, 0.99]}, "top_over_the_lowest_form_eV": {"r²SCAN": 1.16}}, {"hop": 4, "between_forms": ["A", "D"], "atoms_that_move_A": [["Rh", 2.54]], "Rh_at_the_top": {"height_A": -1.28, "neighbours_A": {"Si": [2.29], "Rh": [2.47, 2.53, 2.58, 2.69, 2.74, 2.95, 2.95, 3.01], "N": [3.0, 3.02]}, "next_atom_beyond_those_A": 3.37, "Voronoi_volume_A3": 16.1, "Bader_charge_e": -0.37}, "top_over_its_two_ends_eV": {"r²SCAN": [1.22, 1.06]}, "top_over_the_lowest_form_eV": {"r²SCAN": 1.22}}], "lowest_route_along_[-101]": {"hops_in_a_repeat": 8, "repeat_A": {"[-101]": 6.72, "[1-21]": 11.63}, "highest_hop": 4, "migration_barrier_eV": {"r²SCAN": 1.22, "PBEsol": 1.34, "RPBE": 1.19}}, "lowest_route_along_[1-21]": {"hops_in_a_repeat": 8, "repeat_A": {"[-101]": 6.72, "[1-21]": 11.63}, "highest_hop": 4, "migration_barrier_eV": {"r²SCAN": 1.22, "PBEsol": 1.34, "RPBE": 1.19}}}, {"defect": "the Rh interstitial", "searched": {"PET-MAD": {"starts": 242, "forms": 16, "paths": 319}, "r²SCAN": {"forms": 8, "paths": 8, "further_tops_looked_at": 10}}, "forms": [{"form": "A", "Rh_atom_farthest_off_a_site": {"height_A": 0.95, "neighbours_A": {"N": [2.09, 2.18, 2.39], "Si": [2.31, 2.69, 2.74], "Rh": [2.46, 2.67, 2.68]}, "next_atom_beyond_those_A": 3.07, "Voronoi_volume_A3": 14.0, "from_the_nearest_Rh_site_A": 2.17, "Bader_charge_e": 0.27}, "host_atoms_well_off_their_sites": 1, "over_the_lowest_form_eV": {"r²SCAN": 0.0}}, {"form": "B", "Rh_atom_farthest_off_a_site": {"height_A": 1.19, "neighbours_A": {"N": [2.08, 2.26, 2.34], "Si": [2.33, 2.69], "Rh": [2.5]}, "next_atom_beyond_those_A": 2.74, "Voronoi_volume_A3": 14.4, "from_the_nearest_Rh_site_A": 2.2, "Bader_charge_e": 0.26}, "host_atoms_well_off_their_sites": 1, "over_the_lowest_form_eV": {"r²SCAN": 0.05}}, {"form": "C", "Rh_atom_farthest_off_a_site": {"height_A": 1.12, "neighbours_A": {"N": [2.08, 2.16, 2.29], "Si": [2.35], "Rh": [2.58, 2.59]}, "next_atom_beyond_those_A": 2.73, "Voronoi_volume_A3": 14.1, "from_the_nearest_Rh_site_A": 2.43, "Bader_charge_e": 0.28}, "host_atoms_well_off_their_sites": 1, "over_the_lowest_form_eV": {"r²SCAN": 0.16}}, {"form": "D", "Rh_atom_farthest_off_a_site": {"height_A": 0.35, "neighbours_A": {"N": [2.06, 2.36], "Rh": [2.32, 2.34, 2.43], "Si": [2.64]}, "next_atom_beyond_those_A": 2.75, "Voronoi_volume_A3": 12.6, "from_the_nearest_Rh_site_A": 1.98, "Bader_charge_e": 0.34}, "host_atoms_well_off_their_sites": 1, "over_the_lowest_form_eV": {"r²SCAN": 0.67}}, {"form": "E", "Rh_atom_farthest_off_a_site": {"height_A": 0.37, "neighbours_A": {"N": [2.19, 2.26, 2.38], "Si": [2.5, 2.78], "Rh": [2.53, 2.56, 2.73, 2.78]}, "next_atom_beyond_those_A": 3.09, "Voronoi_volume_A3": 14.2, "from_the_nearest_Rh_site_A": 1.47, "Bader_charge_e": 0.32}, "host_atoms_well_off_their_sites": 3, "over_the_lowest_form_eV": {"r²SCAN": 0.97}}, {"form": "F", "Rh_atom_farthest_off_a_site": {"height_A": 0.64, "neighbours_A": {"N": [2.06, 2.1, 2.15], "Si": [2.33, 2.47], "Rh": [2.42, 2.45]}, "next_atom_beyond_those_A": 2.61, "Voronoi_volume_A3": 11.2, "from_the_nearest_Rh_site_A": 2.06, "Bader_charge_e": 0.33}, "host_atoms_well_off_their_sites": 1, "over_the_lowest_form_eV": {"r²SCAN": 1.58}}, {"form": "G", "Rh_atom_farthest_off_a_site": {"height_A": 0.7, "neighbours_A": {"N": [2.06, 2.16, 2.45, 2.45], "Rh": [2.33, 2.63, 2.63], "Si": [2.39, 2.4, 2.53]}, "next_atom_beyond_those_A": 3.11, "Voronoi_volume_A3": 11.6, "from_the_nearest_Rh_site_A": 1.86, "Bader_charge_e": 0.24}, "host_atoms_well_off_their_sites": 1, "over_the_lowest_form_eV": {"r²SCAN": 1.58}}, {"form": "H", "Rh_atom_farthest_off_a_site": {"height_A": 0.32, "neighbours_A": {"N": [2.09, 2.18], "Rh": [2.3, 2.43, 2.67], "Si": [2.62]}, "next_atom_beyond_those_A": 2.68, "Voronoi_volume_A3": 12.9, "from_the_nearest_Rh_site_A": 1.46, "Bader_charge_e": 0.27}, "host_atoms_well_off_their_sites": 3, "over_the_lowest_form_eV": {"r²SCAN": 1.82}}], "formation_energy_eV": {"r²SCAN": 1.27, "PBEsol": 1.31, "RPBE": 1.27}, "main_hops": [{"hop": 1, "between_forms": ["G", "H"], "atoms_that_move_A": [["Rh", 0.75]], "Rh_at_the_top": {"height_A": -1.44, "neighbours_A": {"Rh": [2.3, 2.38, 2.48, 2.49, 2.5, 2.7, 2.7, 2.86, 2.91], "N": [2.7]}, "next_atom_beyond_those_A": 3.23, "Voronoi_volume_A3": 13.2, "Bader_charge_e": 0.08}, "top_over_its_two_ends_eV": {"r²SCAN": [0.31, 0.07]}, "top_over_the_lowest_form_eV": {"r²SCAN": 1.89}}, {"hop": 2, "between_forms": ["H", "F"], "atoms_that_move_A": [["Rh", 0.89]], "Rh_at_the_top": {"height_A": -0.34, "neighbours_A": {"N": [2.22, 2.73], "Si": [2.34], "Rh": [2.49, 2.65, 2.71, 2.81, 2.81, 2.9]}, "next_atom_beyond_those_A": 3.26, "Voronoi_volume_A3": 15.4, "Bader_charge_e": 0.03}, "top_over_its_two_ends_eV": {"r²SCAN": [0.07, 0.31]}, "top_over_the_lowest_form_eV": {"r²SCAN": 1.89}}, {"hop": 3, "between_forms": ["B", "H"], "atoms_that_move_A": [["Rh", 1.99], ["Rh", 1.48], ["Rh", 1.42]], "Rh_at_the_top": {"height_A": -1.39, "neighbours_A": {"Rh": [2.33, 2.36, 2.36, 2.45, 2.61, 2.65, 2.87], "N": [2.64]}, "next_atom_beyond_those_A": 3.09, "Voronoi_volume_A3": 13.8, "Bader_charge_e": 0.09}, "top_over_its_two_ends_eV": {"r²SCAN": [2.15, 0.38]}, "top_over_the_lowest_form_eV": {"r²SCAN": 2.2}}, {"hop": 4, "between_forms": ["G", "F"], "atoms_that_move_A": [["Rh", 1.9]], "Rh_at_the_top": {"height_A": 0.5, "neighbours_A": {"N": [2.02, 2.13], "Rh": [2.25, 2.54], "Si": [2.33]}, "next_atom_beyond_those_A": 2.63, "Voronoi_volume_A3": 12.9, "Bader_charge_e": 0.22}, "top_over_its_two_ends_eV": {"r²SCAN": [0.76, 0.77]}, "top_over_the_lowest_form_eV": {"r²SCAN": 2.34}}], "lowest_route_along_[-101]": {"hops_in_a_repeat": 9, "repeat_A": {"[-101]": 6.72, "[1-21]": 11.64}, "highest_hop": 4, "migration_barrier_eV": {"r²SCAN": 2.34, "PBEsol": 2.46, "RPBE": 2.01}}, "lowest_route_along_[1-21]": {"hops_in_a_repeat": 9, "repeat_A": {"[-101]": 6.72, "[1-21]": 11.64}, "highest_hop": 4, "migration_barrier_eV": {"r²SCAN": 2.34, "PBEsol": 2.46, "RPBE": 2.01}}}], "result": {"in the perfect crystal": {"carried_in_r²SCAN_by": "the Rh vacancy", "activation_energy_eV": {"r²SCAN": 3.7, "PBEsol": 4.07, "RPBE": 3.44}}, "along [-101]": {"carried_in_r²SCAN_by": "the Rh vacancy", "activation_energy_eV": {"r²SCAN": 1.96, "PBEsol": 2.08, "RPBE": 1.8}}, "along [1-21]": {"carried_in_r²SCAN_by": "the Rh vacancy", "activation_energy_eV": {"r²SCAN": 1.96, "PBEsol": 2.08, "RPBE": 1.8}}, "easiest_direction_less_the_perfect_crystal_eV": {"r²SCAN": -1.74, "PBEsol": -2.0, "RPBE": -1.64}, "agreement": "The methods agree on the sign. In r²SCAN, PBEsol and RPBE the activation energy is lower along the interface. They span 0.36 eV, or 18% of the largest.", "log10_rates": {"about": "The common logarithm of (kT/h) exp(−E/kT), per second, with that activation energy as E. The prefactor is assumed, and entropies and correlation are left out, so it may be off by a few powers of ten.", "at_100_C": {"easiest direction": {"r²SCAN": -13.6, "PBEsol": -15.2, "RPBE": -11.4, "spread": 3.8}, "perfect crystal": {"r²SCAN": -37.1, "PBEsol": -42.1, "RPBE": -33.6, "spread": 8.5}}, "at_400_C": {"easiest direction": {"r²SCAN": -1.5, "PBEsol": -2.4, "RPBE": -0.3, "spread": 2.1}, "perfect crystal": {"r²SCAN": -14.6, "PBEsol": -17.3, "RPBE": -12.6, "spread": 4.7}}}}, "structures": {"of": "the Rh vacancy, at the interface, relaxed in r²SCAN", "cell_A": [[13.4368, 0.0, 0.0], [-6.7184, 11.6366, 0.0], [0.0, 0.0, 22.7301]], "interface_at_z_A": 11.37, "symbols": "Si Si Si N N N N Si Si Si N N N N Si Si Si N N N N Si Si Si N N N N Si Si Si N N N N Si Si Si N N N N Rh Rh Rh Rh Rh Rh Rh Rh Rh Rh Rh Rh Rh Rh Rh Rh Rh Rh Rh Rh Rh Rh Rh Rh Rh Si Si Si N N N N Si Si Si N N N N Si Si Si N N N N Si Si Si N N N N Si Si Si N N N N Si Si Si N N N N Si Si Si N N N N Si Si Si N N N N Si Si Si N N N N Si Si Si N N N N Si Si Si N N N N Si Si Si N N N N Si Si Si N N N N Si Si Si N N N N Si Si Si N N N N Si Si Si N N N N Si Si Si N N N N Si Si Si N N N N Rh Rh Rh Rh Rh Rh Rh Rh Rh Rh Rh Rh Rh Rh Rh Rh Rh Rh Rh Rh Rh Rh Rh Rh Rh Rh Rh Rh Rh Rh Rh Rh Rh Rh Rh Rh Rh Rh Rh Rh Rh Rh Rh Rh Rh Rh Rh Rh Rh Rh Rh Rh Rh Rh Rh Rh Rh Rh Rh Rh Rh Rh Rh Rh Rh Rh Rh Rh Rh Rh Rh Rh Rh Rh Rh Rh Rh Rh Rh Rh Rh Rh Rh Rh Rh Rh Rh Rh Rh Rh Rh Rh Rh Rh Rh Rh Rh Rh Rh", "lowest_form_A": [[5.54, 6.32, 21.01], [5.15, 9.35, 21.0], [2.75, 7.55, 20.96], [4.5, 7.74, 21.07], [11.21, 1.06, 20.9], [6.91, 1.42, 20.9], [2.03, 9.16, 20.9], [-1.2, 10.26, 21.0], [5.16, 1.6, 20.96], [-4.02, 11.43, 21.01], [-2.27, 11.63, 21.07], [4.49, 4.95, 20.89], [0.19, 5.29, 20.89], [2.04, 1.4, 20.89], [-1.2, 2.49, 20.96], [-1.53, 5.52, 21.01], [9.48, 3.67, 21.0], [-2.23, 3.91, 21.07], [-2.25, 8.87, 20.9], [6.88, 9.14, 20.9], [8.8, 5.27, 20.9], [7.87, 1.4, 22.33], [1.57, 10.0, 22.33], [10.71, 0.25, 22.33], [8.96, 0.0, 22.29], [2.17, 6.68, 22.28], [6.59, 6.1, 22.42], [4.6, 10.22, 22.42], [1.18, 5.32, 22.3], [1.52, 2.25, 22.3], [4.01, 4.08, 22.3], [2.24, 3.88, 22.2], [-4.73, 10.64, 22.42], [-0.17, 10.3, 22.42], [4.7, 2.54, 22.28], [7.78, 9.15, 22.37], [8.34, 6.04, 22.37], [-2.68, 8.09, 22.37], [-4.48, 7.76, 22.28], [9.01, 2.75, 22.42], [-0.16, 2.42, 22.28], [-1.86, 6.54, 22.42], [-5.71, 11.63, 1.37], [-0.47, 2.35, 1.54], [-1.8, 4.59, 1.66], [-3.11, 6.84, 1.65], [-4.36, 9.4, 1.65], [3.65, 0.03, 1.66], [2.27, 2.32, 1.72], [0.87, 4.64, 1.72], [-0.51, 6.89, 1.37], [-1.77, 9.26, 1.48], [-0.43, 11.61, 1.4], [4.92, 2.31, 1.54], [3.58, 4.69, 1.72], [2.26, 6.99, 1.54], [0.9, 9.22, 1.62], [8.96, 0.0, 1.68], [7.53, 2.38, 1.62], [6.22, 4.76, 1.37], [4.87, 7.02, 1.66], [3.6, 9.34, 1.4], [11.73, 0.05, 1.62], [10.27, 2.33, 1.4], [8.9, 4.66, 1.48], [7.47, 7.04, 1.65], [6.3, 9.36, 1.48], [5.62, 6.38, 12.33], [5.21, 9.53, 12.32], [2.84, 7.55, 12.35], [4.6, 7.86, 12.38], [11.25, 1.24, 12.4], [6.78, 1.49, 12.37], [2.19, 9.15, 12.35], [-1.09, 10.39, 12.13], [5.11, 1.81, 12.32], [-4.03, 11.47, 12.3], [-2.28, 11.78, 12.18], [4.49, 5.04, 12.3], [0.14, 5.27, 12.27], [1.91, 1.37, 12.34], [-1.21, 2.62, 12.39], [-1.58, 5.58, 12.3], [9.29, 3.78, 12.34], [11.07, 3.98, 12.39], [-2.11, 8.92, 12.16], [6.94, 9.35, 12.25], [8.71, 5.39, 12.34], [7.88, 1.45, 13.67], [1.54, 10.08, 13.64], [10.69, 0.29, 13.68], [8.95, 0.06, 13.6], [2.24, 6.71, 13.75], [6.53, 6.41, 13.79], [4.72, 10.34, 13.76], [1.18, 5.31, 13.67], [1.51, 2.33, 13.7], [3.94, 4.16, 13.71], [2.22, 3.92, 13.6], [-4.44, 10.63, 13.76], [-0.21, 10.29, 13.67], [4.63, 2.57, 13.79], [7.95, 9.26, 13.68], [8.27, 6.27, 13.72], [-2.69, 8.06, 13.62], [-4.45, 7.86, 13.61], [8.87, 2.9, 13.75], [-0.21, 2.59, 13.8], [-2.01, 6.45, 13.73], [5.51, 6.4, 15.2], [5.19, 9.43, 15.17], [2.71, 7.63, 15.17], [4.46, 7.82, 15.15], [11.18, 1.1, 15.18], [6.93, 1.48, 15.16], [1.98, 9.23, 15.13], [-1.19, 10.28, 15.12], [5.19, 1.67, 15.18], [-3.98, 11.51, 15.18], [4.49, 0.06, 15.13], [4.47, 4.98, 15.17], [0.21, 5.37, 15.14], [1.99, 1.46, 15.16], [-1.23, 2.52, 15.2], [-1.54, 5.56, 15.17], [9.42, 3.75, 15.18], [11.18, 3.95, 15.15], [-2.21, 8.85, 15.12], [6.95, 9.25, 15.14], [8.74, 5.37, 15.17], [7.91, 1.46, 16.59], [1.52, 10.07, 16.58], [10.7, 0.23, 16.6], [8.95, 0.04, 16.58], [2.22, 6.77, 16.6], [6.49, 6.37, 16.64], [4.71, 10.27, 16.62], [1.19, 5.34, 16.58], [1.52, 2.31, 16.61], [3.98, 4.11, 16.6], [2.23, 3.92, 16.58], [-4.49, 10.65, 16.62], [-0.23, 10.25, 16.59], [4.71, 2.51, 16.62], [7.92, 9.22, 16.59], [8.25, 6.2, 16.61], [-2.73, 8.01, 16.57], [-4.48, 7.81, 16.58], [8.93, 2.9, 16.62], [-0.23, 2.49, 16.63], [-2.0, 6.4, 16.62], [5.52, 6.37, 18.09], [5.18, 9.39, 18.07], [2.72, 7.6, 18.05], [4.48, 7.79, 18.08], [11.2, 1.06, 18.05], [6.94, 1.47, 18.04], [1.99, 9.2, 18.03], [-1.2, 10.25, 18.05], [5.18, 1.64, 18.06], [-3.99, 11.47, 18.08], [4.47, 0.03, 18.08], [4.49, 4.94, 18.05], [0.21, 5.35, 18.03], [1.99, 1.44, 18.04], [-1.21, 2.49, 18.07], [-1.54, 5.53, 18.07], [9.44, 3.72, 18.07], [-2.25, 3.92, 18.08], [-2.23, 8.82, 18.03], [6.94, 9.23, 18.04], [8.72, 5.32, 18.05], [7.92, 1.44, 19.48], [1.52, 10.04, 19.48], [10.7, 0.19, 19.48], [8.95, 0.01, 19.51], [2.23, 6.75, 19.48], [6.51, 6.34, 19.54], [4.7, 10.22, 19.52], [1.2, 5.32, 19.47], [1.52, 2.28, 19.48], [3.99, 4.08, 19.48], [2.24, 3.9, 19.49], [-4.5, 10.62, 19.52], [-0.23, 10.23, 19.52], [4.71, 2.47, 19.5], [7.91, 9.19, 19.48], [8.26, 6.16, 19.5], [-2.73, 7.98, 19.48], [-4.48, 7.78, 19.51], [8.96, 2.86, 19.52], [-0.23, 2.47, 19.5], [-2.01, 6.38, 19.53], [-4.47, 10.85, 3.8], [0.89, 1.51, 3.78], [-0.47, 3.81, 3.82], [-1.78, 6.17, 3.81], [-3.1, 8.49, 3.74], [-1.77, 10.84, 3.81], [3.63, 1.53, 3.83], [2.24, 3.85, 3.88], [0.89, 6.2, 3.77], [-0.45, 8.49, 3.81], [0.88, 10.83, 3.8], [6.29, 1.51, 3.69], [4.95, 3.86, 3.77], [3.56, 6.22, 3.83], [2.25, 8.54, 3.69], [3.59, 10.83, 3.81], [8.95, 1.53, 3.82], [7.6, 3.86, 3.81], [6.26, 6.18, 3.8], [4.91, 8.53, 3.8], [6.28, 10.84, 3.82], [11.62, 1.52, 3.7], [10.3, 3.83, 3.8], [8.93, 6.16, 3.75], [7.61, 8.55, 3.75], [-3.13, 10.03, 5.97], [2.24, 0.74, 5.98], [0.89, 3.06, 6.03], [-0.42, 5.39, 5.96], [-1.78, 7.71, 5.98], [-0.46, 10.04, 5.99], [4.95, 0.73, 6.0], [3.6, 3.04, 6.03], [2.26, 5.4, 6.02], [0.9, 7.73, 5.99], [2.22, 10.04, 5.96], [7.62, 0.74, 5.98], [6.28, 3.04, 5.98], [4.92, 5.37, 5.96], [3.56, 7.74, 5.99], [4.93, 10.04, 6.01], [10.32, 0.72, 5.96], [8.98, 3.07, 5.99], [7.61, 5.39, 5.97], [6.27, 7.73, 5.97], [-5.82, 10.06, 5.98], [12.98, 0.74, 6.0], [11.65, 3.03, 5.99], [10.3, 5.38, 5.96], [-4.48, 7.72, 5.89], [-1.82, 9.27, 8.2], [3.61, -0.07, 8.15], [2.29, 2.24, 8.24], [0.92, 4.6, 8.18], [-0.42, 6.94, 8.16], [0.83, 9.27, 8.19], [6.26, -0.06, 8.22], [4.98, 2.27, 8.23], [3.6, 4.59, 8.18], [2.24, 6.91, 8.28], [3.54, 9.23, 8.17], [8.96, -0.07, 8.16], [7.67, 2.3, 8.17], [6.28, 4.57, 8.13], [4.92, 6.88, 8.1], [6.27, 9.22, 8.18], [4.94, 11.52, 8.24], [10.35, 2.24, 8.16], [9.0, 4.61, 8.18], [7.64, 6.94, 8.15], [-4.48, 9.22, 8.13], [0.88, -0.04, 8.15], [-0.41, 2.27, 8.28], [-1.75, 4.61, 8.1], [-3.19, 6.95, 8.13], [-0.61, 8.5, 10.49], [3.66, 1.38, 10.38], [2.28, 3.76, 10.33], [0.82, 6.12, 10.48], [2.07, 8.52, 10.36], [0.71, 10.78, 10.41], [6.46, 1.53, 10.33], [4.98, 3.8, 10.63], [3.49, 6.01, 10.55], [4.8, 8.33, 10.29], [3.59, 10.72, 10.4], [9.04, 1.46, 10.31], [7.71, 3.81, 10.4], [6.32, 6.11, 10.19], [7.58, 8.43, 10.48], [6.31, 10.72, 10.5], [11.65, 1.35, 10.38], [10.47, 3.78, 10.31], [8.96, 6.14, 10.45], [-3.2, 8.5, 10.42], [-4.51, 10.73, 10.19], [0.98, 1.42, 10.52], [-0.29, 3.75, 10.52], [-1.84, 6.19, 10.16]], "top_of_the_easiest_route_A": [[5.54, 6.32, 21.01], [5.15, 9.35, 21.0], [2.75, 7.55, 20.96], [4.5, 7.74, 21.07], [11.21, 1.06, 20.9], [6.91, 1.42, 20.9], [2.03, 9.16, 20.9], [-1.2, 10.26, 21.0], [5.16, 1.6, 20.96], [-4.02, 11.43, 21.01], [-2.27, 11.63, 21.07], [4.49, 4.95, 20.89], [0.19, 5.29, 20.89], [2.04, 1.4, 20.89], [-1.2, 2.49, 20.96], [-1.53, 5.52, 21.01], [9.48, 3.67, 21.0], [-2.23, 3.91, 21.07], [-2.25, 8.87, 20.9], [6.88, 9.14, 20.9], [8.8, 5.27, 20.9], [7.87, 1.4, 22.33], [1.57, 10.0, 22.33], [10.71, 0.25, 22.33], [8.96, 0.0, 22.29], [2.17, 6.68, 22.28], [6.59, 6.1, 22.42], [4.6, 10.22, 22.42], [1.18, 5.32, 22.3], [1.52, 2.25, 22.3], [4.01, 4.08, 22.3], [2.24, 3.88, 22.2], [-4.73, 10.64, 22.42], [-0.17, 10.3, 22.42], [4.7, 2.54, 22.28], [7.78, 9.15, 22.37], [8.34, 6.04, 22.37], [-2.68, 8.09, 22.37], [-4.48, 7.76, 22.28], [9.01, 2.75, 22.42], [-0.16, 2.42, 22.28], [-1.86, 6.54, 22.42], [-5.71, 11.63, 1.37], [-0.47, 2.35, 1.54], [-1.8, 4.59, 1.66], [-3.11, 6.84, 1.65], [-4.36, 9.4, 1.65], [3.65, 0.03, 1.66], [2.27, 2.32, 1.72], [0.87, 4.64, 1.72], [-0.51, 6.89, 1.37], [-1.77, 9.26, 1.48], [-0.43, 11.61, 1.4], [4.92, 2.31, 1.54], [3.58, 4.69, 1.72], [2.26, 6.99, 1.54], [0.9, 9.22, 1.62], [8.96, 0.0, 1.68], [7.53, 2.38, 1.62], [6.22, 4.76, 1.37], [4.87, 7.02, 1.66], [3.6, 9.34, 1.4], [11.73, 0.05, 1.62], [10.27, 2.33, 1.4], [8.9, 4.66, 1.48], [7.47, 7.04, 1.65], [6.3, 9.36, 1.48], [5.46, 6.41, 12.31], [5.09, 9.52, 12.28], [2.53, 7.44, 12.23], [4.35, 7.85, 12.34], [11.08, 1.27, 12.36], [6.71, 1.43, 12.38], [1.58, 8.94, 12.28], [-1.38, 10.45, 12.35], [5.07, 1.86, 12.35], [-4.2, 11.51, 12.34], [-2.47, 11.88, 12.37], [4.44, 4.99, 12.3], [0.09, 5.23, 12.29], [1.68, 1.35, 12.38], [-1.31, 2.64, 12.39], [-1.63, 5.61, 12.33], [9.25, 3.73, 12.33], [11.0, 4.01, 12.4], [-2.22, 8.9, 12.34], [6.83, 9.31, 12.25], [8.58, 5.32, 12.28], [7.8, 1.41, 13.68], [1.38, 10.05, 13.63], [10.6, 0.27, 13.66], [8.86, 0.0, 13.56], [2.16, 6.66, 13.75], [6.42, 6.43, 13.76], [4.62, 10.32, 13.74], [1.11, 5.27, 13.7], [1.39, 2.32, 13.73], [3.86, 4.16, 13.72], [2.15, 3.89, 13.63], [-4.55, 10.61, 13.78], [-0.34, 10.38, 13.76], [4.6, 2.59, 13.82], [7.84, 9.23, 13.68], [8.14, 6.22, 13.68], [-2.81, 8.02, 13.72], [-4.56, 7.82, 13.63], [8.81, 2.86, 13.76], [-0.32, 2.59, 13.81], [-2.09, 6.43, 13.78], [5.43, 6.4, 15.2], [5.12, 9.42, 15.16], [2.64, 7.6, 15.14], [4.39, 7.82, 15.14], [11.1, 1.08, 15.16], [6.87, 1.46, 15.17], [1.89, 9.2, 15.1], [-1.29, 10.28, 15.2], [5.12, 1.66, 15.2], [-4.07, 11.5, 15.19], [4.39, 0.06, 15.18], [4.39, 4.99, 15.18], [0.14, 5.34, 15.17], [1.9, 1.45, 15.17], [-1.32, 2.51, 15.22], [-1.61, 5.53, 15.2], [9.34, 3.73, 15.17], [11.09, 3.93, 15.18], [-2.3, 8.84, 15.18], [6.87, 9.23, 15.15], [8.63, 5.34, 15.14], [7.86, 1.44, 16.59], [1.46, 10.05, 16.57], [10.64, 0.22, 16.6], [8.9, 0.02, 16.57], [2.16, 6.76, 16.6], [6.43, 6.37, 16.63], [4.66, 10.25, 16.62], [1.14, 5.33, 16.6], [1.46, 2.3, 16.61], [3.93, 4.11, 16.61], [2.18, 3.91, 16.6], [-4.55, 10.64, 16.63], [-0.29, 10.24, 16.62], [4.66, 2.51, 16.64], [7.86, 9.21, 16.59], [8.18, 6.18, 16.6], [-2.79, 7.99, 16.62], [-4.54, 7.79, 16.59], [8.88, 2.88, 16.62], [-0.3, 2.48, 16.63], [-2.06, 6.38, 16.65], [5.48, 6.36, 18.09], [5.15, 9.39, 18.07], [2.69, 7.59, 18.04], [4.44, 7.78, 18.08], [11.17, 1.04, 18.05], [6.9, 1.46, 18.05], [1.96, 9.19, 18.02], [-1.24, 10.24, 18.08], [5.15, 1.63, 18.07], [-4.03, 11.46, 18.08], [4.44, 0.02, 18.09], [4.46, 4.93, 18.06], [0.18, 5.35, 18.05], [1.96, 1.43, 18.04], [-1.25, 2.48, 18.08], [-1.57, 5.52, 18.09], [9.41, 3.71, 18.07], [-2.28, 3.9, 18.09], [-2.26, 8.81, 18.06], [6.9, 9.22, 18.05], [8.68, 5.31, 18.03], [7.91, 1.43, 19.47], [1.51, 10.04, 19.47], [10.69, 0.19, 19.48], [8.94, 0.01, 19.5], [2.22, 6.74, 19.48], [6.49, 6.33, 19.53], [4.68, 10.22, 19.53], [1.18, 5.32, 19.47], [1.5, 2.28, 19.48], [3.97, 4.08, 19.48], [2.22, 3.89, 19.49], [-4.52, 10.61, 19.53], [-0.24, 10.23, 19.52], [4.69, 2.47, 19.51], [7.89, 9.18, 19.48], [8.24, 6.15, 19.49], [-2.75, 7.97, 19.5], [-4.5, 7.77, 19.51], [8.94, 2.86, 19.52], [-0.25, 2.46, 19.49], [-2.03, 6.37, 19.54], [-4.44, 10.85, 3.8], [0.93, 1.52, 3.78], [-0.43, 3.82, 3.84], [-1.75, 6.16, 3.79], [-3.08, 8.49, 3.74], [-1.74, 10.85, 3.77], [3.66, 1.54, 3.82], [2.28, 3.86, 3.89], [0.92, 6.2, 3.78], [-0.42, 8.49, 3.78], [0.92, 10.84, 3.78], [6.32, 1.52, 3.69], [4.99, 3.87, 3.76], [3.6, 6.23, 3.84], [2.28, 8.54, 3.68], [3.62, 10.84, 3.81], [9.0, 1.55, 3.79], [7.64, 3.86, 3.82], [6.28, 6.18, 3.8], [4.94, 8.53, 3.8], [6.32, 10.86, 3.8], [11.66, 1.53, 3.7], [10.34, 3.84, 3.81], [8.95, 6.16, 3.76], [7.64, 8.55, 3.76], [-3.09, 10.03, 5.93], [2.3, 0.74, 5.98], [0.95, 3.06, 6.03], [-0.37, 5.4, 5.97], [-1.73, 7.7, 5.94], [-0.41, 10.05, 5.94], [5.0, 0.75, 5.95], [3.65, 3.05, 6.04], [2.3, 5.42, 6.04], [0.96, 7.75, 5.95], [2.28, 10.06, 5.96], [7.7, 0.77, 5.92], [6.34, 3.06, 5.99], [4.97, 5.38, 5.96], [3.62, 7.76, 6.0], [5.0, 10.06, 5.98], [10.38, 0.75, 5.96], [9.03, 3.08, 6.02], [7.65, 5.4, 5.98], [6.32, 7.73, 5.97], [-5.77, 10.06, 5.98], [13.05, 0.75, 6.0], [11.71, 3.05, 6.0], [10.35, 5.39, 5.97], [-4.44, 7.72, 5.89], [-1.77, 9.21, 8.05], [3.7, -0.1, 8.11], [2.37, 2.22, 8.24], [0.99, 4.62, 8.21], [-0.33, 6.96, 8.13], [0.87, 9.32, 8.13], [6.41, 0.08, 8.04], [5.04, 2.29, 8.24], [3.65, 4.59, 8.17], [2.3, 6.95, 8.28], [3.6, 9.3, 8.15], [9.04, -0.02, 8.17], [7.76, 2.33, 8.25], [6.33, 4.58, 8.14], [4.99, 6.89, 8.11], [6.32, 9.23, 8.19], [5.03, 11.57, 8.19], [10.43, 2.29, 8.17], [9.06, 4.64, 8.19], [7.7, 6.95, 8.16], [-4.42, 9.21, 8.14], [0.96, -0.04, 8.16], [-0.34, 2.3, 8.28], [-1.67, 4.64, 8.12], [-3.11, 6.96, 8.15], [-0.34, 8.38, 11.31], [3.85, 1.22, 10.38], [2.37, 3.71, 10.32], [0.95, 6.2, 10.6], [2.1, 8.81, 10.26], [-1.06, 10.54, 10.08], [6.59, 1.4, 10.34], [5.05, 3.72, 10.65], [3.61, 5.93, 10.48], [4.77, 8.33, 10.26], [3.74, 10.78, 10.36], [9.19, 1.53, 10.37], [7.76, 3.84, 10.46], [6.34, 6.13, 10.23], [7.62, 8.43, 10.48], [6.41, 10.73, 10.49], [11.81, 1.39, 10.38], [10.55, 3.86, 10.3], [9.05, 6.19, 10.44], [-2.96, 8.58, 10.42], [-4.43, 10.72, 10.2], [1.09, 1.44, 10.46], [-0.2, 3.79, 10.57], [-1.7, 6.29, 10.19]]}, "run_times": ["search for forms and paths on the learned potential PET-MAD, 2 runs (292 to 294 atoms): 2,787 to 13,825 s each on 16 vCPUs (AMD EPYC).", "r²SCAN relaxations of forms, paths and saddles in the DFT code, 30 runs (292 to 294 atoms): 191 to 3,934 s each on 16 vCPUs (AMD EPYC, Intel Xeon).", "search for forms and paths on the learned potential PET-MAD, 16 runs (107 to 294 atoms): 2 to 1,868 s each on 8 vCPUs (AMD EPYC, Intel Xeon).", "r²SCAN single point, with a search for lower electronic states, in the DFT code, 30 runs (107 to 294 atoms): 40 to 119 s each on one H200.", "PBEsol stresses of the perfect crystal, for its lattice, in the DFT code (1 atoms): 6 s on 16 vCPUs (AMD EPYC).", "PBEsol single point, with a search for lower electronic states, in the DFT code, 12 runs (107 to 294 atoms): 21 to 48 s each on one H200.", "RPBE stresses of the perfect crystal, for its lattice, in the DFT code (1 atoms): 5 s on 16 vCPUs (AMD EPYC).", "RPBE single point, with a search for lower electronic states, in the DFT code, 12 runs (107 to 294 atoms): 22 to 56 s each on one H200.", "r²SCAN relaxations of forms, paths and saddles in the DFT code, 6 runs (107 to 109 atoms): 380 to 1,306 s each on 8 vCPUs (AMD EPYC, Intel Xeon).", "r²SCAN single point, with a search for lower electronic states, in the DFT code (108 atoms): 38 s on one H100."]}